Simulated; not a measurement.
{"series": "Clusters of 3 atoms on Ti(0001)", "what_changes": "the metal", "about": "These values are gathered from the members' own records, and the series may have further members that aren't given here. A pair of members is compared in the methods that have both. The methods disagree on it if two put it in opposite orders, each by more than any stated margin, and it's otherwise too close to tell if one is within that margin. Signs are counted likewise. A percentage is null where the mean size is within the margin. Agreement between methods doesn't show that they're right.", "quantities": [{"quantity": "binding per atom, against lone adatoms, in eV", "methods_and_checks": ["Slab DFT in our DFT code, on the lowest flat and heaped clusters that a search with learned potentials and DFT found. Each semilocal method relaxed those, and any hybrid's or VASP's values are single points. A positive binding is a gain. One that breaks or much stretches a bond of the slab counts as reacted, and is used only where no other was found, or where most clusters react. A cluster is heaped if an atom sits on top of others, or stands over 1.2 Å above one and clearly further from the slab, so an upright one counts. Any other is called flat, and can be tilted, puckered or even three-dimensional. Either may be a saddle. This method missed our own marks against measurements. In r²SCAN+rVV10, dimers' binding on metals had a median error of 47% (0.09 eV; always guessing the measured median gives 34%), too strong in 6 of 14, with the right sign in 10 of 11 changes over 0.1 eV. Lone atoms' binding, nearly all on metals, had a median error of 26% (0.53 eV; always guessing the measured median gives 15%), too strong in 21 of 26, with the right sign in 48 of 62 changes over 0.1 eV. Whether the flat cluster of six is the lower gave the observed wetting in 50 of 59 pairs, and wrongly said 'wets' in 9 and 'does not wet' in 0, while guessing that metals alone are wetted gets 50. No nitride, silica or passivated face was among these. The search can miss a form's lowest cluster, and the slab, its mesh or a sheet's cell can be too small. A search of twice the effort from another seed, on 25 random pairs whose surface mostly stays intact, ended over 0.1 eV lower for 8 of 129 structures and as much higher for 1 (by at most 1.2 eV, or 11% of that one's binding against free atoms). It found 6 forms that the first hadn't, and missed 3. With a denser mesh (and a metal one layer thicker) or a wider sheet, the binding per atom of 12 clusters of four against free atoms moved by at most 0.09 eV (2%). Heaped less flat moved by at most 0.11 eV (10% of its mean size), but for one case whose new search missed the lowest heap, by 2.0 eV."], "members": [{"member": "Ag", "note": "Its own record lists doubts.", "PBEsol": 0.08, "r²SCAN+rVV10": 0.17, "RPBE": 0.06}, {"member": "Al", "note": "Its own record lists doubts.", "PBEsol": 0.21, "r²SCAN+rVV10": 0.27, "RPBE": 0.18}, {"member": "Au", "note": "Its own record lists doubts.", "PBEsol": -0.01, "r²SCAN+rVV10": 0.09, "RPBE": -0.02}, {"member": "Bi", "note": "Its own record lists doubts.", "PBEsol": 0.08, "RPBE": 0.04}, {"member": "Co", "note": "Its own record lists doubts.", "PBEsol": 0.03, "r²SCAN+rVV10": 0.28, "RPBE": 0.04}, {"member": "Cu", "note": "Its own record lists doubts.", "PBEsol": 0.16, "r²SCAN+rVV10": 0.28, "RPBE": 0.14}, {"member": "Fe", "note": "A reacted structure lies 0.6 eV lower in PBEsol. Its own record lists doubts.", "PBEsol": 0.0, "r²SCAN+rVV10": 0.35, "RPBE": 0.14}, {"member": "Ir", "note": "Its own record lists doubts.", "PBEsol": -0.08, "r²SCAN+rVV10": 0.13, "RPBE": -0.13}, {"member": "Mg", "note": "Its own record lists doubts.", "PBEsol": 0.0, "r²SCAN+rVV10": -0.07, "RPBE": -0.01}, {"member": "Mn", "note": "In r²SCAN+rVV10 its lone adatom is another, from a wider search. Its own record lists doubts.", "PBEsol": 0.27, "r²SCAN+rVV10": 0.13, "RPBE": 0.17}, {"member": "Mo", "note": "A reacted structure lies 0.9 eV lower in PBEsol. Its own record lists doubts.", "PBEsol": 0.47, "r²SCAN+rVV10": 0.63, "RPBE": 0.51}, {"member": "Nb", "note": "Its own record lists doubts.", "PBEsol": 0.82, "r²SCAN+rVV10": 0.58, "RPBE": 0.72}, {"member": "Ni", "note": "Its own record lists doubts.", "PBEsol": 0.12, "r²SCAN+rVV10": 0.27, "RPBE": 0.12}, {"member": "Pd", "note": "Its own record lists doubts.", "PBEsol": 0.03, "r²SCAN+rVV10": 0.19, "RPBE": 0.06}, {"member": "Pt", "note": "Its own record lists doubts.", "PBEsol": -0.05, "r²SCAN+rVV10": 0.16, "RPBE": -0.05}, {"member": "Re", "note": "Its own record lists doubts.", "PBEsol": 0.23, "r²SCAN+rVV10": 0.36, "RPBE": 0.19}, {"member": "Rh", "note": "Its own record lists doubts.", "PBEsol": -0.04, "r²SCAN+rVV10": 0.21, "RPBE": -0.04}, {"member": "Ru", "note": "Its own record lists doubts.", "PBEsol": -0.07, "r²SCAN+rVV10": 0.14, "RPBE": -0.06}, {"member": "Sb", "note": "Its own record lists doubts.", "PBEsol": 0.0, "RPBE": -0.06}, {"member": "Sn", "note": "Its own record lists doubts.", "PBEsol": 0.14, "r²SCAN+rVV10": 0.1, "RPBE": 0.02}, {"member": "Ta", "note": "In r²SCAN+rVV10 its lone adatom is another, from a wider search. Its own record lists doubts.", "PBEsol": 1.06, "r²SCAN+rVV10": 0.99, "RPBE": 0.99}, {"member": "Ti", "note": "Its own record lists doubts.", "PBEsol": 0.4, "r²SCAN+rVV10": 0.09, "RPBE": 0.33}, {"member": "W", "note": "A reacted structure lies 0.9 eV lower in PBEsol. Its own record lists doubts.", "PBEsol": 0.77, "r²SCAN+rVV10": 0.96, "RPBE": 0.77}, {"member": "Zn", "note": "Its own record lists doubts.", "PBEsol": 0.06, "r²SCAN+rVV10": 0.16, "RPBE": 0.05}], "agreement": {"margin": 0.04, "RPBE against PBEsol": {"on_each_member's_sign": {"agree": 15, "disagree": 0, "too_close_to_tell": 9}, "on_each_pair's_order": {"agree": 211, "disagree": 5, "too_close_to_tell": 60}, "mean_difference": -0.0217, "mean_absolute_difference_as_percent_of_the_mean_size": 18.9, "mean_absolute_difference_in_changes_between_members_as_percent_of_their_mean_size": 18.9}, "r²SCAN+rVV10 against PBEsol": {"on_each_member's_sign": {"agree": 13, "disagree": 3, "too_close_to_tell": 6}, "on_each_pair's_order": {"agree": 131, "disagree": 39, "too_close_to_tell": 61}, "mean_difference": 0.085, "mean_absolute_difference_as_percent_of_the_mean_size": 70.8, "mean_absolute_difference_in_changes_between_members_as_percent_of_their_mean_size": 56.7}}}, {"quantity": "energy per atom over the bulk metal, in eV", "methods_and_checks": ["Slab DFT in our DFT code, on the lowest flat and heaped clusters that a search with learned potentials and DFT found. Each semilocal method relaxed those, and any hybrid's or VASP's values are single points. A positive binding is a gain. One that breaks or much stretches a bond of the slab counts as reacted, and is used only where no other was found, or where most clusters react. A cluster is heaped if an atom sits on top of others, or stands over 1.2 Å above one and clearly further from the slab, so an upright one counts. Any other is called flat, and can be tilted, puckered or even three-dimensional. Either may be a saddle. This method missed our own marks against measurements. In r²SCAN+rVV10, dimers' binding on metals had a median error of 47% (0.09 eV; always guessing the measured median gives 34%), too strong in 6 of 14, with the right sign in 10 of 11 changes over 0.1 eV. Lone atoms' binding, nearly all on metals, had a median error of 26% (0.53 eV; always guessing the measured median gives 15%), too strong in 21 of 26, with the right sign in 48 of 62 changes over 0.1 eV. Whether the flat cluster of six is the lower gave the observed wetting in 50 of 59 pairs, and wrongly said 'wets' in 9 and 'does not wet' in 0, while guessing that metals alone are wetted gets 50. No nitride, silica or passivated face was among these. The search can miss a form's lowest cluster, and the slab, its mesh or a sheet's cell can be too small. A search of twice the effort from another seed, on 25 random pairs whose surface mostly stays intact, ended over 0.1 eV lower for 8 of 129 structures and as much higher for 1 (by at most 1.2 eV, or 11% of that one's binding against free atoms). It found 6 forms that the first hadn't, and missed 3. With a denser mesh (and a metal one layer thicker) or a wider sheet, the binding per atom of 12 clusters of four against free atoms moved by at most 0.09 eV (2%). Heaped less flat moved by at most 0.11 eV (10% of its mean size), but for one case whose new search missed the lowest heap, by 2.0 eV."], "members": [{"member": "Ag", "note": "Its own record lists doubts.", "PBEsol": -0.27, "r²SCAN+rVV10": -0.01, "RPBE": -0.44}, {"member": "Al", "note": "Its own record lists doubts.", "PBEsol": -0.32, "r²SCAN+rVV10": -0.19, "RPBE": -0.28}, {"member": "Au", "note": "Its own record lists doubts.", "PBEsol": -0.95, "r²SCAN+rVV10": -0.7, "RPBE": -1.17}, {"member": "Co", "note": "Its own record lists doubts.", "PBEsol": 0.01, "r²SCAN+rVV10": 0.46, "RPBE": -0.02}, {"member": "Cu", "note": "Its own record lists doubts.", "PBEsol": 0.03, "r²SCAN+rVV10": 0.24, "RPBE": -0.14}, {"member": "Fe", "note": "A reacted structure lies 0.6 eV lower in PBEsol. Its own record lists doubts.", "PBEsol": 0.4, "r²SCAN+rVV10": 0.63, "RPBE": 0.28}, {"member": "Ir", "note": "Its own record lists doubts.", "PBEsol": -0.78, "r²SCAN+rVV10": -0.59, "RPBE": -1.01}, {"member": "Mg", "note": "Its own record lists doubts.", "PBEsol": -0.46, "r²SCAN+rVV10": -0.26, "RPBE": -0.29}, {"member": "Mo", "note": "A reacted structure lies 0.9 eV lower in PBEsol. Its own record lists doubts.", "PBEsol": 1.06, "r²SCAN+rVV10": 1.31, "RPBE": 0.95}, {"member": "Nb", "note": "Its own record lists doubts.", "PBEsol": 0.77, "r²SCAN+rVV10": 0.99, "RPBE": 0.71}, {"member": "Ni", "note": "Its own record lists doubts.", "PBEsol": -0.26, "r²SCAN+rVV10": 0.09, "RPBE": -0.37}, {"member": "Pd", "note": "Its own record lists doubts.", "PBEsol": -1.02, "r²SCAN+rVV10": -0.73, "RPBE": -1.2}, {"member": "Pt", "note": "Its own record lists doubts.", "PBEsol": -1.44, "r²SCAN+rVV10": -1.25, "RPBE": -1.69}, {"member": "Re", "note": "Its own record lists doubts.", "PBEsol": 1.09, "r²SCAN+rVV10": 1.39, "RPBE": 0.96}, {"member": "Rh", "note": "Its own record lists doubts.", "PBEsol": -0.94, "r²SCAN+rVV10": -0.73, "RPBE": -1.13}, {"member": "Ru", "note": "Its own record lists doubts.", "PBEsol": -0.12, "r²SCAN+rVV10": 0.07, "RPBE": -0.33}, {"member": "Ta", "note": "In r²SCAN+rVV10 its lone adatom is another, from a wider search. Its own record lists doubts.", "PBEsol": 1.0, "r²SCAN+rVV10": 1.31, "RPBE": 0.96}, {"member": "Ti", "note": "Its own record lists doubts.", "PBEsol": 0.33, "r²SCAN+rVV10": 0.59, "RPBE": 0.38}, {"member": "W", "note": "A reacted structure lies 0.9 eV lower in PBEsol. Its own record lists doubts.", "PBEsol": 1.57, "r²SCAN+rVV10": 1.91, "RPBE": 1.48}, {"member": "Zn", "note": "Its own record lists doubts.", "PBEsol": -0.35, "r²SCAN+rVV10": -0.18, "RPBE": -0.49}], "agreement": {"margin": 0.04, "r²SCAN+rVV10 against PBEsol": {"on_each_member's_sign": {"agree": 15, "disagree": 2, "too_close_to_tell": 3}, "on_each_pair's_order": {"agree": 180, "disagree": 0, "too_close_to_tell": 10}, "mean_difference": 0.25, "mean_absolute_difference_as_percent_of_the_mean_size": 38.0, "mean_absolute_difference_in_changes_between_members_as_percent_of_their_mean_size": 8.7}, "RPBE against PBEsol": {"on_each_member's_sign": {"agree": 18, "disagree": 0, "too_close_to_tell": 2}, "on_each_pair's_order": {"agree": 172, "disagree": 7, "too_close_to_tell": 11}, "mean_difference": -0.11, "mean_absolute_difference_as_percent_of_the_mean_size": 20.6, "mean_absolute_difference_in_changes_between_members_as_percent_of_their_mean_size": 12.5}}}]}